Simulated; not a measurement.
{"series": "On Fe(110) with an adatom, one Fe atom takes 1 of an anionic ligand", "what_changes": "the ligand", "about": "These values are gathered from the members' own records, and the series may have further members that aren't given here. A pair of members is compared in the methods that have both. The methods disagree on it if two put it in opposite orders, each by more than any stated margin, and it's otherwise too close to tell if one is within that margin. Signs are counted likewise. A percentage is null where the mean size is within the margin. Agreement between methods doesn't show that they're right.", "quantities": [{"quantity": "the energy to take up the last ligand from its acid, in eV", "methods_and_checks": ["A model of a step in thermal atomic layer etching. Materials and reagents are varied systematically, so this pair needn't be a known or workable etch. Each value is the energy of its equation's right side less the left, so a large positive one is a very unfavourable step. What isn't in square brackets is a gas. Each gas is the one written molecule, though some would condense or form dimers, as those of Al and Ga do strongly. Plane-wave PAW DFT, with no zero-point terms. Learned potentials proposed the structures, r²SCAN+rVV10 converged them, and any other method is a single point on those. RPBE has no dispersion term, so can put a state that dispersion binds, as it does a large adsorbed molecule, far too high. This sort of step hasn't been checked against measurements on surfaces."], "members": [{"member": "CH₃COO", "note": "[surface] + CH₃COOH → [Fe with 1 CH₃COO] + 0.5 H₂. By a learned potential, the surface with 1 CH₃COO on its Fe atom is metastable by about 0.4 eV.", "r²SCAN+rVV10": -2.13, "rev-vdW-DF2": -1.7, "RPBE": -0.92}, {"member": "hfac", "note": "[surface] + Hhfac → [Fe with 1 hfac] + 0.5 H₂. A ligand's carbon atoms bond to the terrace. The surface has reduced one hfac or more, by their Bader charges. hfac is hexafluoroacetylacetonate.", "r²SCAN+rVV10": -3.06, "rev-vdW-DF2": -2.5, "RPBE": -0.42}], "agreement": {"margin": 0.03, "rev-vdW-DF2 against r²SCAN+rVV10": {"on_each_member's_sign": {"agree": 2, "disagree": 0}, "on_each_pair's_order": {"agree": 1, "disagree": 0}, "mean_difference": 0.495, "mean_absolute_difference_as_percent_of_the_mean_size": 19.1, "mean_absolute_difference_in_changes_between_members_as_percent_of_their_mean_size": 14.0}, "RPBE against r²SCAN+rVV10": {"on_each_member's_sign": {"agree": 2, "disagree": 0}, "on_each_pair's_order": {"agree": 0, "disagree": 1}, "mean_difference": 1.93, "mean_absolute_difference_as_percent_of_the_mean_size": 74.2, "mean_absolute_difference_in_changes_between_members_as_percent_of_their_mean_size": 153.8}}}, {"quantity": "the energy for the atom to leave with its ligands, in eV", "methods_and_checks": ["A model of a step in thermal atomic layer etching. Materials and reagents are varied systematically, so this pair needn't be a known or workable etch. Each value is the energy of its equation's right side less the left, so a large positive one is a very unfavourable step. What isn't in square brackets is a gas. Each gas is the one written molecule, though some would condense or form dimers, as those of Al and Ga do strongly. Plane-wave PAW DFT, with no zero-point terms. Learned potentials proposed the structures, r²SCAN+rVV10 converged them, and any other method is a single point on those. RPBE has no dispersion term, so can put a state that dispersion binds, as it does a large adsorbed molecule, far too high. This sort of step hasn't been checked against measurements on surfaces."], "members": [{"member": "CH₃COO", "note": "[Fe with 1 CH₃COO] → [flat surface] + Fe(CH₃COO). By a learned potential, the surface with 1 CH₃COO on its Fe atom is metastable by about 0.4 eV.", "r²SCAN+rVV10": 4.88, "rev-vdW-DF2": 4.67, "RPBE": 3.52}, {"member": "hfac", "note": "[Fe with 1 hfac] → [flat surface] + Fe(hfac). A ligand's carbon atoms bond to the terrace. The surface has reduced one hfac or more, by their Bader charges. In r²SCAN+rVV10 another spin of Fe(hfac) lies within 0.3 eV, which the other methods didn't calculate and may prefer.", "r²SCAN+rVV10": 5.22, "rev-vdW-DF2": 4.52, "RPBE": 2.19}], "agreement": {"margin": 0.03, "all methods but RPBE": {"on_each_member's_sign": {"agree": 2, "disagree": 0}, "on_each_pair's_order": {"agree": 0, "disagree": 1}}, "all methods": {"on_each_member's_sign": {"agree": 2, "disagree": 0}, "on_each_pair's_order": {"agree": 0, "disagree": 1}}, "rev-vdW-DF2 against r²SCAN+rVV10": {"on_each_member's_sign": {"agree": 2, "disagree": 0}, "on_each_pair's_order": {"agree": 0, "disagree": 1}, "mean_difference": -0.455, "mean_absolute_difference_as_percent_of_the_mean_size": 9.0, "mean_absolute_difference_in_changes_between_members_as_percent_of_their_mean_size": 144.1}, "RPBE against r²SCAN+rVV10": {"on_each_member's_sign": {"agree": 2, "disagree": 0}, "on_each_pair's_order": {"agree": 0, "disagree": 1}, "mean_difference": -2.19, "mean_absolute_difference_as_percent_of_the_mean_size": 43.5, "mean_absolute_difference_in_changes_between_members_as_percent_of_their_mean_size": 491.2}}}, {"quantity": "the energy of the whole removal from this site, in eV", "methods_and_checks": ["A model of a step in thermal atomic layer etching. Materials and reagents are varied systematically, so this pair needn't be a known or workable etch. Each value is the energy of its equation's right side less the left, so a large positive one is a very unfavourable step. What isn't in square brackets is a gas. Each gas is the one written molecule, though some would condense or form dimers, as those of Al and Ga do strongly. Plane-wave PAW DFT, with no zero-point terms. Learned potentials proposed the structures, r²SCAN+rVV10 converged them, and any other method is a single point on those. RPBE has no dispersion term, so can put a state that dispersion binds, as it does a large adsorbed molecule, far too high. This sort of step hasn't been checked against measurements on surfaces."], "members": [{"member": "CH₃COO", "note": "[surface] + CH₃COOH → [flat surface] + Fe(CH₃COO) + 0.5 H₂.", "r²SCAN+rVV10": 2.75, "rev-vdW-DF2": 2.98, "RPBE": 2.6}, {"member": "hfac", "note": "[surface] + Hhfac → [flat surface] + Fe(hfac) + 0.5 H₂. In r²SCAN+rVV10 another spin of Fe(hfac) lies within 0.3 eV, which the other methods didn't calculate and may prefer.", "r²SCAN+rVV10": 2.15, "rev-vdW-DF2": 2.02, "RPBE": 1.76}], "agreement": {"margin": 0.03, "all methods but RPBE": {"on_each_member's_sign": {"agree": 2, "disagree": 0}, "on_each_pair's_order": {"agree": 1, "disagree": 0}}, "all methods": {"on_each_member's_sign": {"agree": 2, "disagree": 0}, "on_each_pair's_order": {"agree": 1, "disagree": 0}}, "rev-vdW-DF2 against r²SCAN+rVV10": {"on_each_member's_sign": {"agree": 2, "disagree": 0}, "on_each_pair's_order": {"agree": 1, "disagree": 0}, "mean_difference": 0.05, "mean_absolute_difference_as_percent_of_the_mean_size": 7.3, "mean_absolute_difference_in_changes_between_members_as_percent_of_their_mean_size": 60.0}, "RPBE against r²SCAN+rVV10": {"on_each_member's_sign": {"agree": 2, "disagree": 0}, "on_each_pair's_order": {"agree": 1, "disagree": 0}, "mean_difference": -0.27, "mean_absolute_difference_as_percent_of_the_mean_size": 11.0, "mean_absolute_difference_in_changes_between_members_as_percent_of_their_mean_size": 40.0}}}, {"quantity": "the energy of the whole removal from the bulk crystal, in eV", "methods_and_checks": ["A model of a step in thermal atomic layer etching. Materials and reagents are varied systematically, so this pair needn't be a known or workable etch. Each value is the energy of its equation's right side less the left, so a large positive one is a very unfavourable step. What isn't in square brackets is a gas. Each gas is the one written molecule, though some would condense or form dimers, as those of Al and Ga do strongly. Plane-wave PAW DFT, with no zero-point terms. Learned potentials proposed the structures, r²SCAN+rVV10 converged them, and any other method is a single point on those. RPBE has no dispersion term, so can put a state that dispersion binds, as it does a large adsorbed molecule, far too high. This sort of step hasn't been checked against measurements on surfaces."], "members": [{"member": "CH₃COO", "note": "[Fe's share of the crystal] + CH₃COOH → Fe(CH₃COO) + 0.5 H₂.", "r²SCAN+rVV10": 3.33, "rev-vdW-DF2": 3.82, "RPBE": 3.28}, {"member": "hfac", "note": "[Fe's share of the crystal] + Hhfac → Fe(hfac) + 0.5 H₂. In r²SCAN+rVV10 another spin of Fe(hfac) lies within 0.3 eV, which the other methods didn't calculate and may prefer.", "r²SCAN+rVV10": 2.74, "rev-vdW-DF2": 2.86, "RPBE": 2.45}], "agreement": {"margin": 0.03, "all methods but RPBE": {"on_each_member's_sign": {"agree": 2, "disagree": 0}, "on_each_pair's_order": {"agree": 1, "disagree": 0}}, "all methods": {"on_each_member's_sign": {"agree": 2, "disagree": 0}, "on_each_pair's_order": {"agree": 1, "disagree": 0}}, "rev-vdW-DF2 against r²SCAN+rVV10": {"on_each_member's_sign": {"agree": 2, "disagree": 0}, "on_each_pair's_order": {"agree": 1, "disagree": 0}, "mean_difference": 0.305, "mean_absolute_difference_as_percent_of_the_mean_size": 10.0, "mean_absolute_difference_in_changes_between_members_as_percent_of_their_mean_size": 62.7}, "RPBE against r²SCAN+rVV10": {"on_each_member's_sign": {"agree": 2, "disagree": 0}, "on_each_pair's_order": {"agree": 1, "disagree": 0}, "mean_difference": -0.17, "mean_absolute_difference_as_percent_of_the_mean_size": 5.6, "mean_absolute_difference_in_changes_between_members_as_percent_of_their_mean_size": 40.7}}}]}